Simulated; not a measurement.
{"material": "I4₁/amd Sn(110) on Pnma SrCaSi(001)", "family": "metals on semiconductors and insulators", "design": {"substrate": "SrCaSi", "film": "Sn", "fit": 1}, "method": "One abrupt interface between two stoichiometric slabs in vacuum, at 0 K, with the film strained to the substrate. Indices are on the axes of each space group's standard setting. Each crystal was relaxed beforehand in r²SCAN+rVV10 in VASP. The learned potential PET-MAD ranked its faces and endings, and with D3 chose the arrangement, and but for magnetic metals and some other magnets set the film's thinning and inner displacements and each slab's far face, which DFT holds as they are. r²SCAN+rVV10 in our DFT code (PAW, 480 eV, dipole correction) relaxed up to 6 Å on each side of the interface, and the same atoms of each slab alone, for up to three pairs of endings. The values are those of the pair with the highest work of separation less the cost of its two cuts, which is the potential's less what the bare slabs gain in DFT. Band edges are those of the unstrained bulk crystals in HSE06, plus any spin–orbit shift from r²SCAN in VASP, lined up by the atoms' potentials in each slab's middle, and followed to the interface along any field there.", "check_against_measurements": {"summary": "The barriers were compared with published measurements on 249 pairs, whatever face was measured and with a pair's two barriers related by its measured gap, and were 0.45 eV off for electrons and 0.53 for holes (root mean square), with the largest misses on wide gaps. Their differences between two substrates under one metal beat predicting none, though for electrons only narrowly without the gaps of over 5 eV, but those between two metals on one substrate didn't: they were 0.44 eV off against 0.38, though 70% of those measured at 0.2 eV or more had the right sign. The works were compared with those of 62 pairs, mostly from liquid drops on ceramics or glass and then raised by 28% (the median by which the solid metals' calculated surface energies exceed their liquids' measured surface tensions), and were 0.76 J/m² too high on average, most of all on nitrides, SiC and diamond, and their differences were worse than predicting none (1.04 against 0.54 J/m²). The dipole is unchecked. Where two metals' barriers were calculated to differ by 0.65 eV or more, the measured difference was typically a third of that, so a ranking of metals is the calculation's, and may not hold in real contacts. The 25 electron barriers that were calculated at 0.6 eV or less, with 1.5 eV or more for holes, were 0.5 eV too low on average. About a fifth of the library was added after this comparison: most of its magnets, ordered alloys and semimetals, every crystal of over 24 atoms, and those with Pr, Nd or a noble gas. Eleven electron barriers with those metals, seven of them Cr's, were then 0.77 eV off, or 0.43 without Cr on BN, which was 2.2 eV too low. Three more were stopped unfinished.", "properties": {"electron barrier": {"bar": "missed, with an error in a change of substrate of 0.63 eV, against a bar of 0.40 and 1.31 for predicting no change", "least_change_taken_as_resolved": "0.65 eV"}, "hole barrier": {"bar": "missed, with an error in a change of substrate of 0.80 eV, against a bar of 0.40 and 1.71 for predicting no change", "least_change_taken_as_resolved": "0.8 eV"}}, "failed": {"a barrier's change between two metals on one substrate": "an error of 0.44 eV, against a bar of 0.40 and 0.38 for predicting no change", "work of separation": "an error in a change of 1.04 J/m², against a bar of 0.45 and 0.54 for predicting no change"}}, "known_limit": "Against measurements of liquid metals on crystals with a gap, this method's works of separation did worse than predicting no change. They are those of ideal, clean faces, and can be many times the measured ones, above all on diamond, SiC and nitrides.", "warnings": ["Nothing tests how far the two crystals would react in time, or whether this interface could be grown. Other faces, endings or oxygen contents can give very different values."], "caution": "Some of these results are doubtful; see the notes after them.", "substrate": {"formula": "SrCaSi", "space_group": "Pnma", "lattice_lengths_A": [8.066, 4.911, 9.105], "face": "(001)", "cells_in_the_ending": 1, "outer_planes_before_relaxing": "Sr, CaSi at 0.8 Å, CaSi at 2.5 Å", "on_the_relaxed_bare_face": "each element's outermost atom lies at a depth of 0.0 Å for Sr, 0.8 Å for Si and 0.8 Å for Ca", "hse06_gap_eV": 0.84, "r2scan_rvv10_gap_without_spin_orbit_coupling_eV": 0.67, "spin_orbit_coupling_included": true, "bare_ionisation_energy_eV": 2.72, "bare_electron_affinity_eV": 1.88}, "film": {"formula": "Sn", "space_group": "I4_1/amd", "lattice_lengths_A": [5.836, 5.836, 3.185], "face": "(110)", "cells_in_the_ending": 1, "outer_planes_before_relaxing": "Sn, Sn at 2.1 Å", "note": "The lattice lengths are the unstrained crystal's, and the bare levels the strained film's.", "bare_work_function_eV": 4.55}, "fit": "6 cells of Sn(110) on 2 of SrCaSi(001), with [1-10] along [100], in 79.2 Å² and 96 atoms; the film is strained by +2.8% and −2.3% in the plane and +0.2% along its normal", "values": {"electron_barrier_eV": 0.59, "hole_barrier_eV": 0.25, "work_of_separation_J_per_m2": 1.58, "shortest_distance_across_A": 2.59, "interface_dipole_eV": 2.07}, "standard_errors": {}, "definitions": {"electron_barrier_eV": "The substrate's conduction edge less the Fermi level.", "hole_barrier_eV": "The Fermi level less the substrate's valence edge.", "work_of_separation_J_per_m2": "The energy to part the interface into two relaxed slabs, with the film still strained.", "shortest_distance_across_A": "The shortest distance between an atom of the substrate and one of the film.", "interface_dipole_eV": "How far joining raises the film's levels against the substrate's, from where a common vacuum level puts them."}, "search": ["the learned potential PET-MAD, with D3's dispersion, relaxed 32 placings, and has a work of separation of 1.56 J/m² for this one", "SrCaSi ends, before relaxing and in one cell of its face, in Sr, CaSi at 0.8 Å, CaSi at 2.5 Å", "Sn ends, before relaxing and in one cell of its face, in Sn, Sn at 2.1 Å"], "other_endings": [], "bonding": "shortest distance across 2.59 Å (Sn–Si, the film's atom first); contacts within 1.17 times their covalent radii and 0.7 Å of both atoms' shortest: Sn–Si 2.5 per nm² at 2.59–2.64 Å, Sn–Ca 7.6 per nm² at 3.20–3.49 Å, Sn–Sr 10.1 per nm² at 3.38–3.78 Å", "structure": {"cell_A": [[0.0, 8.066, 0.0], [-9.822, 0.0, 0.0], [0.0, 0.0, 48.0]], "symbols": "Sr Si Ca Ca Si Sr Sr Si Ca Ca Si Sr Sr Si Ca Ca Si Sr Sr Si Ca Ca Si Sr Sr Si Ca Ca Si Sr Sr Si Ca Ca Si Sr Sr Si Ca Ca Si Sr Sr Si Ca Ca Si Sr Sr Si Ca Ca Si Sr Sr Si Ca Ca Si Sr Sn Sn Sn Sn Sn Sn Sn Sn Sn Sn Sn Sn Sn Sn Sn Sn Sn Sn Sn Sn Sn Sn Sn Sn Sn Sn Sn Sn Sn Sn Sn Sn Sn Sn Sn Sn", "substrate_atoms": 60, "positions_from_the_learned_potential_A": [[-1.23, 3.73, 7.22], [-3.68, 1.97, 8.04], [-3.69, 7.08, 8.05], [-1.23, 1.13, 9.5], [-1.23, 6.14, 9.66], [-3.68, 3.94, 10.43], [-3.68, 7.95, 11.72], [-1.23, 2.15, 12.39], [-1.23, 5.22, 12.68], [-3.68, 2.84, 14.03], [-3.68, 5.91, 14.32], [-1.23, 0.17, 14.99], [-1.23, 4.21, 16.27], [-3.68, 1.88, 16.94], [-3.68, 6.87, 17.23], [-1.23, 1.19, 18.58], [-1.23, 6.19, 18.87], [-3.68, 3.86, 19.54], [-3.68, 7.89, 20.83], [-1.23, 2.15, 21.49], [-1.23, 5.22, 21.79], [-3.68, 2.84, 23.14], [-3.68, 5.91, 23.43], [-1.23, 0.18, 24.12], [-1.23, 4.08, 25.43], [-3.66, 1.88, 26.03], [-3.64, 6.92, 26.38], [-1.25, 1.13, 27.9], [-1.23, 5.99, 27.85], [-3.76, 4.09, 28.89], [-6.14, 3.73, 7.22], [-8.6, 1.97, 8.04], [-8.6, 7.08, 8.05], [-6.14, 1.13, 9.5], [-6.14, 6.14, 9.66], [-8.59, 3.94, 10.43], [-8.59, 7.95, 11.72], [-6.14, 2.15, 12.39], [-6.14, 5.22, 12.68], [-8.59, 2.84, 14.03], [-8.59, 5.91, 14.32], [-6.14, 0.17, 14.99], [-6.14, 4.21, 16.27], [-8.59, 1.88, 16.94], [-8.59, 6.87, 17.23], [-6.14, 1.19, 18.58], [-6.14, 6.19, 18.87], [-8.59, 3.86, 19.54], [-8.59, 7.89, 20.83], [-6.14, 2.15, 21.49], [-6.14, 5.22, 21.79], [-8.59, 2.84, 23.14], [-8.59, 5.91, 23.43], [-6.13, 0.11, 24.12], [-6.13, 4.08, 25.3], [-8.62, 1.89, 26.02], [-8.63, 6.94, 26.38], [-6.13, 1.15, 27.68], [-6.13, 5.98, 27.56], [-8.5, 4.11, 28.81], [-9.21, 4.81, 40.78], [-8.4, 6.83, 38.76], [-7.58, 4.82, 36.64], [-9.62, 6.67, 34.53], [-9.13, 4.78, 32.24], [-8.58, 0.52, 30.07], [-1.03, 0.78, 40.78], [-0.22, 2.8, 38.76], [-9.22, 0.79, 36.64], [-2.15, 2.86, 34.56], [-0.99, 0.69, 32.68], [-1.13, 2.85, 30.78], [-2.66, 4.81, 40.78], [-1.85, 6.83, 38.76], [-1.03, 4.82, 36.64], [-2.99, 6.61, 34.61], [-2.93, 4.74, 32.3], [-1.25, 6.58, 30.43], [-4.3, 0.78, 40.78], [-3.49, 2.8, 38.76], [-2.67, 0.79, 36.64], [-5.48, 2.95, 34.62], [-4.2, 0.78, 33.01], [-3.73, 0.63, 30.15], [-5.94, 4.81, 40.78], [-5.13, 6.83, 38.76], [-4.31, 4.82, 36.64], [-6.32, 6.79, 34.47], [-6.03, 4.88, 32.15], [-6.1, 6.87, 29.98], [-7.57, 0.78, 40.78], [-6.76, 2.8, 38.76], [-5.94, 0.79, 36.64], [-8.77, 2.91, 34.53], [-7.57, 0.85, 32.82], [-6.18, 2.36, 30.68]], "relaxed_positions_A": [[-1.23, 3.73, 7.22], [-3.68, 1.97, 8.04], [-3.69, 7.08, 8.05], [-1.23, 1.13, 9.5], [-1.23, 6.14, 9.66], [-3.68, 3.94, 10.43], [-3.68, 7.95, 11.72], [-1.23, 2.15, 12.39], [-1.23, 5.22, 12.68], [-3.68, 2.84, 14.03], [-3.68, 5.91, 14.32], [-1.23, 0.17, 14.99], [-1.23, 4.21, 16.27], [-3.68, 1.88, 16.94], [-3.68, 6.87, 17.23], [-1.23, 1.19, 18.58], [-1.23, 6.19, 18.87], [-3.68, 3.86, 19.54], [-3.68, 7.89, 20.83], [-1.23, 2.15, 21.49], [-1.23, 5.22, 21.79], [-3.68, 2.84, 23.14], [-3.68, 5.91, 23.43], [-1.22, 0.19, 24.1], [-1.22, 4.1, 25.42], [-3.65, 1.88, 26.04], [-3.64, 6.91, 26.36], [-1.26, 1.13, 27.86], [-1.22, 6.01, 27.86], [-3.73, 4.12, 28.87], [-6.14, 3.73, 7.22], [-8.6, 1.97, 8.04], [-8.6, 7.08, 8.05], [-6.14, 1.13, 9.5], [-6.14, 6.14, 9.66], [-8.59, 3.94, 10.43], [-8.59, 7.95, 11.72], [-6.14, 2.15, 12.39], [-6.14, 5.22, 12.68], [-8.59, 2.84, 14.03], [-8.59, 5.91, 14.32], [-6.14, 0.17, 14.99], [-6.14, 4.21, 16.27], [-8.59, 1.88, 16.94], [-8.59, 6.87, 17.23], [-6.14, 1.19, 18.58], [-6.14, 6.19, 18.87], [-8.59, 3.86, 19.54], [-8.59, 7.89, 20.83], [-6.14, 2.15, 21.49], [-6.14, 5.22, 21.79], [-8.59, 2.84, 23.14], [-8.59, 5.91, 23.43], [-6.13, 0.12, 24.11], [-6.13, 4.1, 25.3], [-8.61, 1.89, 26.05], [-8.62, 6.94, 26.37], [-6.11, 1.15, 27.68], [-6.11, 5.99, 27.61], [-8.51, 4.12, 28.77], [-9.23, 4.76, 40.73], [-8.42, 6.78, 38.72], [-7.6, 4.76, 36.6], [-9.71, 6.6, 34.55], [-9.16, 4.78, 32.24], [-8.56, 0.54, 29.98], [-1.04, 0.72, 40.73], [-0.23, 2.75, 38.72], [-9.23, 0.73, 36.6], [-2.17, 2.84, 34.56], [-0.94, 0.69, 32.65], [-1.11, 2.78, 30.71], [-2.68, 4.76, 40.73], [-1.87, 6.78, 38.72], [-1.05, 4.76, 36.6], [-3.13, 6.62, 34.58], [-2.89, 4.73, 32.3], [-1.29, 6.6, 30.44], [-4.32, 0.72, 40.73], [-3.51, 2.75, 38.72], [-2.69, 0.73, 36.6], [-5.51, 2.9, 34.64], [-4.2, 0.82, 32.99], [-3.69, 0.72, 30.15], [-5.95, 4.76, 40.73], [-5.14, 6.78, 38.72], [-4.32, 4.76, 36.6], [-6.43, 6.76, 34.51], [-6.01, 4.86, 32.21], [-6.06, 6.9, 30.03], [-7.59, 0.72, 40.73], [-6.78, 2.75, 38.72], [-5.96, 0.73, 36.6], [-8.79, 2.86, 34.52], [-7.58, 0.82, 32.78], [-6.2, 2.35, 30.65]], "largest_force_eV_per_A": 0.031}, "notes_on_the_results": {"warnings": ["The joined cell has rearranged, moving an atom of Sn in Sn by 2.1 Å, and another search could end elsewhere.", "In the joined cell, through much of the slab of Sn, some distances between neighbours have changed by about 0.4 Å beyond any strain, so it may no longer have the structure that is named."]}, "run_times": ["structure search with the learned potential PET-MAD and D3 (96 atoms): 136 s on 16 vCPUs (AMD EPYC).", "r²SCAN+rVV10 potentials and edges of a bulk crystal in our DFT code (12 atoms): 6 s on 16 vCPUs (AMD EPYC).", "HSE06 band edges of a bulk crystal in our DFT code (12 atoms): 9 s on 16 vCPUs (AMD EPYC).", "r²SCAN+rVV10 relaxation of a slab in our DFT code, 3 runs (36 to 96 atoms): 25 to 254 s each on 16 vCPUs (AMD EPYC).", "r²SCAN+rVV10 single point of a slab in our DFT code, 3 runs (36 to 96 atoms): 27 to 503 s each on 16 vCPUs (AMD EPYC, Intel Xeon)."]}